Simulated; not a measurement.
{"series": "added HX (8.5 per nm², or 9/4 for each (1×1) cell of the unreconstructed face), on a rearranged form of bare monoclinic HfO₂(001)", "what_changes": "the halogen X", "about": "These values are gathered from the members' own records, and the series may have further members that aren't given here. A pair of members is compared in the methods that have both. The methods disagree on it if two put it in opposite orders, each by more than any stated margin, and it's otherwise too close to tell if one is within that margin. Signs are counted likewise. A percentage is null where the mean size is within the margin. Agreement between methods doesn't show that they're right.", "quantities": [{"quantity": "the mean energy of HX(g) → HX(surface, split or whole), in eV", "methods_and_checks": ["r²SCAN+rVV10, on the lowest structures that a search on learned potentials and DFT's relaxations found. A mean or a change counts from the starting surface. RPBE, rev-vdW-DF2 and HSE06 are single points on the r²SCAN+rVV10 structures and lattice, and of those only rev-vdW-DF2 has dispersion. The cell keeps the untreated lattice, so a modified layer can be strained. Energies have no zero-point, thermal or spin–orbit terms, and none is a barrier. These values haven't been checked against measurements. The starting surface is a rearranged form, which a search with nothing added found below the surface as it was first made."], "members": [{"member": "F", "note": "Back bonds broken in the cell: 2. Added atoms that lie beneath a neighbour, other than H on N, O or a halogen: 0. Still whole: 0 of the 9 HF. New bonds among the surface's own atoms: 1 Hf–O. These changes count from the rearranged start. Of the back bonds of the surface as it was first made it breaks fewer (1), so some may only undo that rearrangement. Formed, and still on the surface: 1 H₂O (1 bonded to an atom of the surface).", "r²SCAN+rVV10": -2.02, "RPBE": -1.18, "rev-vdW-DF2": -1.73, "HSE06": -1.68}, {"member": "Cl", "note": "Back bonds broken in the cell: 4. Added atoms that lie beneath a neighbour, other than H on N, O or a halogen: 1. Atoms other than H, N, O, S and halogens that lie over 1.2 Å from the starting places that they best match: 1 Hf (up to 3.8 Å; 1 lifted by over 1.5 Å, and at most 2.8). Still whole: 0 of the 9 HCl. New bonds among the surface's own atoms: 2 Hf–O.", "r²SCAN+rVV10": -1.52, "RPBE": -0.69, "rev-vdW-DF2": -1.31, "HSE06": -1.21}, {"member": "Br", "note": "Back bonds broken in the cell: 5. Added atoms that lie beneath a neighbour, other than H on N, O or a halogen: 1. Atoms other than H, N, O, S and halogens that lie over 1.2 Å from the starting places that they best match: 1 Hf (up to 4.5 Å; 1 lifted by over 1.5 Å, and at most 2.5). Still whole: 1 of the 9 HBr. New bonds among the surface's own atoms: 3 Hf–O. These changes count from the rearranged start. Of the back bonds of the surface as it was first made it breaks fewer (4), so some may only undo that rearrangement. Formed, and still on the surface: 1 H₂O (1 bonded to an atom of the surface).", "r²SCAN+rVV10": -1.48, "RPBE": -0.62, "rev-vdW-DF2": -1.26, "HSE06": -1.13}], "agreement": {"margin": 0.03, "all methods": {"on_each_member's_sign": {"agree": 3, "disagree": 0}, "on_each_pair's_order": {"agree": 3, "disagree": 0}}, "RPBE against r²SCAN+rVV10": {"on_each_member's_sign": {"agree": 3, "disagree": 0}, "on_each_pair's_order": {"agree": 3, "disagree": 0}, "mean_difference": 0.843, "mean_absolute_difference_as_percent_of_the_mean_size": 50.4, "mean_absolute_difference_in_changes_between_members_as_percent_of_their_mean_size": 5.6}, "rev-vdW-DF2 against r²SCAN+rVV10": {"on_each_member's_sign": {"agree": 3, "disagree": 0}, "on_each_pair's_order": {"agree": 3, "disagree": 0}, "mean_difference": 0.24, "mean_absolute_difference_as_percent_of_the_mean_size": 14.3, "mean_absolute_difference_in_changes_between_members_as_percent_of_their_mean_size": 14.8}, "HSE06 against r²SCAN+rVV10": {"on_each_member's_sign": {"agree": 3, "disagree": 0}, "on_each_pair's_order": {"agree": 3, "disagree": 0}, "mean_difference": 0.333, "mean_absolute_difference_as_percent_of_the_mean_size": 19.9, "mean_absolute_difference_in_changes_between_members_as_percent_of_their_mean_size": 7.4}}}, {"quantity": "the rise of the vacuum level over the slab's inside, in eV", "methods_and_checks": ["r²SCAN+rVV10, on the lowest structures that a search on learned potentials and DFT's relaxations found. A mean or a change counts from the starting surface. RPBE, rev-vdW-DF2 and HSE06 are single points on the r²SCAN+rVV10 structures and lattice, and of those only rev-vdW-DF2 has dispersion. The cell keeps the untreated lattice, so a modified layer can be strained. Energies have no zero-point, thermal or spin–orbit terms, and none is a barrier. These values haven't been checked against measurements. The starting surface is a rearranged form, which a search with nothing added found below the surface as it was first made. A rebuilt layer's shift of levels depends on the structure that its search ended in, which all the methods share. In 76 such layers a second search moved it by a mean 22% (0.24 eV) in r²SCAN+rVV10, and by up to 2 eV, with a change of sign. It moved 78 plain overlayers' shifts by a mean 4%, and seven of those by 0.05 to 0.5 eV."], "members": [{"member": "F", "r²SCAN+rVV10": -0.49, "RPBE": -0.43, "rev-vdW-DF2": -0.5, "HSE06": -0.45}, {"member": "Cl", "r²SCAN+rVV10": 0.86, "RPBE": 0.92, "rev-vdW-DF2": 0.77, "HSE06": 0.9}, {"member": "Br", "r²SCAN+rVV10": 0.38, "RPBE": 0.42, "rev-vdW-DF2": 0.28, "HSE06": 0.37}], "agreement": {"margin": 0.03, "all methods": {"on_each_member's_sign": {"agree": 3, "disagree": 0}, "on_each_pair's_order": {"agree": 3, "disagree": 0}}, "RPBE against r²SCAN+rVV10": {"on_each_member's_sign": {"agree": 3, "disagree": 0}, "on_each_pair's_order": {"agree": 3, "disagree": 0}, "mean_difference": 0.0533, "mean_absolute_difference_as_percent_of_the_mean_size": 9.2, "mean_absolute_difference_in_changes_between_members_as_percent_of_their_mean_size": 1.5}, "rev-vdW-DF2 against r²SCAN+rVV10": {"on_each_member's_sign": {"agree": 3, "disagree": 0}, "on_each_pair's_order": {"agree": 3, "disagree": 0}, "mean_difference": -0.0667, "mean_absolute_difference_as_percent_of_the_mean_size": 11.6, "mean_absolute_difference_in_changes_between_members_as_percent_of_their_mean_size": 6.7}, "HSE06 against r²SCAN+rVV10": {"on_each_member's_sign": {"agree": 3, "disagree": 0}, "on_each_pair's_order": {"agree": 3, "disagree": 0}, "mean_difference": 0.0233, "mean_absolute_difference_as_percent_of_the_mean_size": 5.2, "mean_absolute_difference_in_changes_between_members_as_percent_of_their_mean_size": 3.7}}}, {"quantity": "the energy to take off HfX₄(g), in eV", "methods_and_checks": ["r²SCAN+rVV10. Each value is one local removal from the lowest structure that a search found, with ligands from within 5 Å. What stays behind was only relaxed, so a value is an upper bound, and can jump by several eV between members with the atom that was within reach and how well its hole heals. All the methods share those structures, so their agreement doesn't make such a jump a trend in etching. None has been checked against a measurement. RPBE, rev-vdW-DF2 and HSE06 are single points on the r²SCAN+rVV10 structures and lattice, and of those only rev-vdW-DF2 has dispersion. The cell keeps the untreated lattice, so a modified layer can be strained. Energies have no zero-point, thermal or spin–orbit terms, and none is a barrier."], "members": [{"member": "F", "note": "Bonds cut: 5 Hf–O and 4 Hf–F. It had 2 of its 4 ligands, and took 2 from other atoms. With the rest in its lowest known form it would be 4.75 eV in r²SCAN+rVV10.", "r²SCAN+rVV10": 5.36, "RPBE": 1.64, "rev-vdW-DF2": 4.24, "HSE06": 3.82}, {"member": "Cl", "note": "Bonds cut: 2 Hf–O and 3 Hf–Cl. It had 4 of its 4 ligands, but by the net change it left 1 of those behind, and took 1 from other atoms.", "r²SCAN+rVV10": 2.11, "RPBE": -0.69, "rev-vdW-DF2": 1.61, "HSE06": 0.88}, {"member": "Br", "note": "Bonds cut: 2 Hf–O and 2 Hf–Br. It had 4 of its 4 ligands already. With the rest in its lowest known form it would be 2.30 eV in r²SCAN+rVV10.", "r²SCAN+rVV10": 3.15, "RPBE": 0.12, "rev-vdW-DF2": 2.66, "HSE06": 1.6}], "agreement": {"margin": 0.03, "all methods": {"on_each_member's_sign": {"agree": 2, "disagree": 1}, "on_each_pair's_order": {"agree": 3, "disagree": 0}}, "RPBE against r²SCAN+rVV10": {"on_each_member's_sign": {"agree": 2, "disagree": 1}, "on_each_pair's_order": {"agree": 3, "disagree": 0}, "mean_difference": -3.18, "mean_absolute_difference_as_percent_of_the_mean_size": 89.9, "mean_absolute_difference_in_changes_between_members_as_percent_of_their_mean_size": 28.3}, "rev-vdW-DF2 against r²SCAN+rVV10": {"on_each_member's_sign": {"agree": 3, "disagree": 0}, "on_each_pair's_order": {"agree": 3, "disagree": 0}, "mean_difference": -0.703, "mean_absolute_difference_as_percent_of_the_mean_size": 19.9, "mean_absolute_difference_in_changes_between_members_as_percent_of_their_mean_size": 19.4}, "HSE06 against r²SCAN+rVV10": {"on_each_member's_sign": {"agree": 3, "disagree": 0}, "on_each_pair's_order": {"agree": 3, "disagree": 0}, "mean_difference": -1.44, "mean_absolute_difference_as_percent_of_the_mean_size": 40.7, "mean_absolute_difference_in_changes_between_members_as_percent_of_their_mean_size": 9.8}}}, {"quantity": "the energy to take off H₂O(g), in eV", "methods_and_checks": ["r²SCAN+rVV10. Each value is one local removal from the lowest structure that a search found, with ligands from within 5 Å. What stays behind was only relaxed, so a value is an upper bound, and can jump by several eV between members with the atom that was within reach and how well its hole heals. All the methods share those structures, so their agreement doesn't make such a jump a trend in etching. None has been checked against a measurement. RPBE, rev-vdW-DF2 and HSE06 are single points on the r²SCAN+rVV10 structures and lattice, and of those only rev-vdW-DF2 has dispersion. The cell keeps the untreated lattice, so a modified layer can be strained. Energies have no zero-point, thermal or spin–orbit terms, and none is a barrier."], "members": [{"member": "F", "note": "Bonds cut: 1 Hf–O. It had 2 of its 2 ligands already.", "r²SCAN+rVV10": 1.01, "RPBE": -0.08, "rev-vdW-DF2": 0.78, "HSE06": 0.54}, {"member": "Cl", "note": "Bonds cut: 2 Hf–O and 1 O–H. It had 1 of its 2 ligands, and took 1 from other atoms.", "r²SCAN+rVV10": 1.77, "RPBE": 0.91, "rev-vdW-DF2": 1.52, "HSE06": 1.45}, {"member": "Br", "note": "Bonds cut: 1 Hf–O and 2 O–H. It had 2 of its 2 ligands, but by the net change it left 1 of those behind, and took 1 from other atoms.", "r²SCAN+rVV10": 1.01, "RPBE": -0.08, "rev-vdW-DF2": 0.84, "HSE06": 0.55}], "agreement": {"margin": 0.03, "all methods": {"on_each_member's_sign": {"agree": 1, "disagree": 2}, "on_each_pair's_order": {"agree": 2, "disagree": 0, "too_close_to_tell": 1}}, "RPBE against r²SCAN+rVV10": {"on_each_member's_sign": {"agree": 1, "disagree": 2}, "on_each_pair's_order": {"agree": 2, "disagree": 0, "too_close_to_tell": 1}, "mean_difference": -1.01, "mean_absolute_difference_as_percent_of_the_mean_size": 80.2, "mean_absolute_difference_in_changes_between_members_as_percent_of_their_mean_size": 30.3}, "rev-vdW-DF2 against r²SCAN+rVV10": {"on_each_member's_sign": {"agree": 3, "disagree": 0}, "on_each_pair's_order": {"agree": 2, "disagree": 0, "too_close_to_tell": 1}, "mean_difference": -0.217, "mean_absolute_difference_as_percent_of_the_mean_size": 17.2, "mean_absolute_difference_in_changes_between_members_as_percent_of_their_mean_size": 10.5}, "HSE06 against r²SCAN+rVV10": {"on_each_member's_sign": {"agree": 3, "disagree": 0}, "on_each_pair's_order": {"agree": 2, "disagree": 0, "too_close_to_tell": 1}, "mean_difference": -0.417, "mean_absolute_difference_as_percent_of_the_mean_size": 33.0, "mean_absolute_difference_in_changes_between_members_as_percent_of_their_mean_size": 19.7}}}]}